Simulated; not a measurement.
{"formula": "Zr8S3", "space_group": "C2/m", "property": "Bader charges", "method": {"name": "r²SCAN, with Bader's analysis of the density", "program": "our DFT code", "known_error": "In our tests on over 100 crystals, our DFT code's and VASP's mean charges of an element differed by 0.01 e in the median, and by about 0.3 e at most, in perchlorates, where our DFT code's match a calculation with all the electrons."}, "notes": ["Sites are numbered by element in the order of the structure's list, and are given only where an element's atoms differ by 0.05 e or more.", "A Bader charge is not an oxidation state: in a salt it's usually smaller, and in an alloy it also counts how the atoms share the space.", "Our own script averages the atoms' charges, and gives any maximum of the density on a bond between two like atoms of a non-metal or metalloid to those atoms.", "Electrons between the atoms, as in an electride, count as an atom's unless the density has a maximum there."], "caution": "The crystal's structure or ground state is in some doubt; see the notes after the results.", "values": {"mean_charges_e": {"Zr": 0.62, "S": -1.66}, "charges_of_unlike_sites_e": {"Zr1": 0.47, "Zr2": 0.84, "Zr3": 0.8, "Zr4": 0.85, "Zr5": 0.45, "Zr6": 0.27, "Zr7": 0.35, "Zr8": 0.8, "Zr9": 0.53, "Zr10": 0.75, "Zr11": 0.45, "Zr12": 0.88, "Zr13": 0.21, "Zr14": 0.82, "Zr15": 0.58, "Zr16": 0.89, "S1": -1.61, "S2": -1.69, "S3": -1.71, "S4": -1.67, "S5": -1.65, "S6": -1.61}, "mean_basin_volumes_Å3": {"Zr": 19.1, "S": 20.6}}, "structure": {"cell": {"a": 27.344, "b": 3.537, "c": 21.232, "beta": 123.12}, "sites": [["Zr", "4i", 0.0101, 0, 0.4264], ["Zr", "4i", 0.0098, 0, 0.9082], ["Zr", "4i", 0.0567, 0, 0.2775], ["Zr", "4i", 0.1526, 0, 0.2085], ["Zr", "4i", 0.1631, 0, 0.8413], ["Zr", "4i", 0.1999, 0, 0.4695], ["Zr", "4i", 0.2347, 0, 0.043], ["Zr", "4i", 0.284, 0, 0.3926], ["Zr", "4i", 0.3015, 0, 0.8731], ["Zr", "4i", 0.3042, 0, 0.2541], ["Zr", "4i", 0.3297, 0, 0.6616], ["Zr", "4i", 0.3791, 0, 0.0719], ["Zr", "4i", 0.4061, 0, 0.5835], ["Zr", "4i", 0.417, 0, 0.425], ["Zr", "4i", 0.4309, 0, 0.9427], ["Zr", "4i", 0.4467, 0, 0.2759], ["S", "4i", 0.0552, 0, 0.822], ["S", "4i", 0.107, 0, 0.685], ["S", "4i", 0.1256, 0, 0.024], ["S", "4i", 0.1295, 0, 0.5265], ["S", "4i", 0.2584, 0, 0.7204], ["S", "4i", 0.4289, 0, 0.8084]], "relaxed_in": "r²SCAN", "starting_structure": "a guess, made by putting other elements into another crystal's structure, and relaxing or resizing it with learned potentials"}, "ground_state": {"method": "r²SCAN", "program": "our DFT code", "energy_above_hull_meV_per_atom": 12, "magnetic_order": "ferromagnetic", "kind_of_order_is_decided_in_this_method": false}, "notes_on_the_results": {"notes": ["The remaining notes are on the crystal's structure and ground state.", "The magnetic order is undecided, since the lowest states are too close to rank with confidence. DFT often gives a metal weak moments that the real one lacks, so this one's may not be real."]}, "run_times": {"this_property": ["Our DFT code, r²SCAN single point with Bader charges (44 atoms, 160 k-points, spin-polarised): 14 min on 16 vCPUs (AMD EPYC)."]}}